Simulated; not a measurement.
{"series": "Adsorption of compounds of Zn on hydroxylated wurtzite ZnO(0001), with 5.6 bridging OH per nm²", "what_changes": "the ligands", "about": "These values are gathered from the members' own records, and the series may have further members that aren't given here. A pair of members is compared in the methods that have both. The methods disagree on it if two put it in opposite orders, each by more than any stated margin, and it's otherwise too close to tell if one is within that margin. Signs are counted likewise. A percentage is null where the mean size is within the margin. Agreement between methods doesn't show that they're right.", "quantities": [{"quantity": "adsorption energy, in eV", "methods_and_checks": ["Plane-wave PAW DFT, with one adsorbate in a periodic slab's cell. A learned potential proposed the poses, r²SCAN+rVV10 relaxed the best, and the other functionals took its lowest structure, which they relaxed again on metals and left as it was elsewhere, so another form may be lower in them. Each value is for the lowest structure found in which the adsorbate stays whole, counted from the clean slab and the free adsorbate, and is negative for binding. A member that reacted in every start, or in effect in its lowest structure, is missing. Reactions weren't searched for and no barrier was calculated, so a member with no remark on a lower product may be only metastable too. Members can also differ in their cell, as each one's coverage shows, and unlike surfaces in their slab's thickness and in how fully they're ended."], "members": [{"member": "ZnCl2", "note": "0.9 per nm²; Cl bonded to the surface's Zn at 2.30 Å, with 4 Zn–O bonds of the slab opened; its class is unchecked against measurements", "r²SCAN+rVV10": -2.82, "rev-vdW-DF2": -2.4, "RPBE-D3": -2.49, "HSE06-D3": -2.99, "ωB97M-V": -2.77}, {"member": "ZnMe2", "note": "0.9 per nm²; Zn bonded to the surface's O at 1.92 Å, with 3 Zn–O bonds of the slab opened; the search also met a lower product of a reaction, at -1.67 eV in r²SCAN+rVV10; its class is unchecked against measurements", "r²SCAN+rVV10": -1.11, "rev-vdW-DF2": -0.64, "RPBE-D3": -0.83, "HSE06-D3": -1.06, "ωB97M-V": -0.95}, {"member": "ZnEt2", "note": "0.9 per nm²; Zn bonded to the surface's O at 1.91 Å, with 6 Zn–O bonds of the slab opened; the search also met a lower product of a reaction, at -1.90 eV in r²SCAN+rVV10; its class is unchecked against measurements", "r²SCAN+rVV10": -1.59, "rev-vdW-DF2": -1.1, "RPBE-D3": -1.33, "HSE06-D3": -1.61, "ωB97M-V": -1.42}], "agreement": {"margin": 0.05, "all methods": {"on_each_member's_sign": {"agree": 3, "disagree": 0}, "on_each_pair's_order": {"agree": 3, "disagree": 0}}, "rev-vdW-DF2 against r²SCAN+rVV10": {"on_each_member's_sign": {"agree": 3, "disagree": 0}, "on_each_pair's_order": {"agree": 3, "disagree": 0}, "mean_difference": 0.46, "mean_absolute_difference_as_percent_of_the_mean_size": 25.0, "mean_absolute_difference_in_changes_between_members_as_percent_of_their_mean_size": 4.1}, "RPBE-D3 against r²SCAN+rVV10": {"on_each_member's_sign": {"agree": 3, "disagree": 0}, "on_each_pair's_order": {"agree": 3, "disagree": 0}, "mean_difference": 0.29, "mean_absolute_difference_as_percent_of_the_mean_size": 15.8, "mean_absolute_difference_in_changes_between_members_as_percent_of_their_mean_size": 4.1}, "HSE06-D3 against r²SCAN+rVV10": {"on_each_member's_sign": {"agree": 3, "disagree": 0}, "on_each_pair's_order": {"agree": 3, "disagree": 0}, "mean_difference": -0.0467, "mean_absolute_difference_as_percent_of_the_mean_size": 4.3, "mean_absolute_difference_in_changes_between_members_as_percent_of_their_mean_size": 12.9}, "ωB97M-V against r²SCAN+rVV10": {"on_each_member's_sign": {"agree": 3, "disagree": 0}, "on_each_pair's_order": {"agree": 3, "disagree": 0}, "mean_difference": 0.127, "mean_absolute_difference_as_percent_of_the_mean_size": 6.9, "mean_absolute_difference_in_changes_between_members_as_percent_of_their_mean_size": 7.0}}}]}